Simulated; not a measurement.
{"formula": "Ag(OH)F", "space_group": "P2_12_12_1", "property": "magnetic ground state among collinear orders", "method": {"name": "r²SCAN", "program": "dft", "known_error": "On insulators without a U in our tests, it told rightly whether a magnet has a net moment or is an antiferromagnet in 124 of 135, missed measured ordered moments by 0.4 μB on average, and gave an order to 9 of 22 that really have none. Its competing phases and elements may have used any of our builds. Put on one zero, their energies agreed within 0.13 meV per atom in nine of ten, but about one magnetic run in fifty ended in another state."}, "notes": ["The moments are spins alone, and a site's is that within a sphere whose radius is about 0.4 of its atom's shortest bond."], "caution": "Some of these results are doubtful; see the notes after them.", "values": {"magnetic_order": "antiferromagnetic", "kind_of_order_is_decided_in_this_method": true, "net_moment_μB_per_formula_unit": 0.0, "site_moments_μB": {"Ag": [0.34, -0.34], "O": [0.05, -0.05], "F": [0.06, -0.06]}, "list_of_orders": [{"order": "the ground state's order (spins opposed in none of the Ag–Ag pairs at 3.36 Å, all at 3.79 Å, all at 3.89 Å and all at 4.19 Å)", "energy_meV_per_magnetic_atom": -19.0}, {"order": "spins opposed in half of the Ag–Ag pairs at 3.36 Å, half at 3.79 Å, all at 3.89 Å and half at 4.19 Å", "energy_meV_per_magnetic_atom": -14.1}, {"order": "spins opposed in all of the Ag–Ag pairs at 3.36 Å, none at 3.79 Å, all at 3.89 Å and none at 4.19 Å", "energy_meV_per_magnetic_atom": -7.6}, {"order": "spins opposed in all of the Ag–Ag pairs at 3.89 Å (0.3 μB on only half of the Ag)", "energy_meV_per_magnetic_atom": -3.5}, {"order": "no moments", "energy_meV_per_magnetic_atom": 0}]}, "structure": {"cell": {"a": 4.866, "b": 5.37, "c": 6.668}, "sites": [["Ag", "4a", 0.232, 0.0257, 0.1277], ["O", "4a", 0.0028, 0.3709, 0.1217], ["H", "4a", 0.1576, 0.4926, 0.1107], ["F", "4a", 0.0844, 0.3326, 0.6214]], "relaxed_in": "r²SCAN", "starting_structure": "a guess, made by putting other elements into another crystal's structure, and relaxing or resizing it with learned potentials"}, "ground_state": {"method": "r²SCAN", "program": "dft", "energy_above_hull_meV_per_atom": 6}, "notes_on_the_results": {"notes": ["By their coarse meshes of k-points, the list's energies can be several meV off.", "Spins are parallel out to 3.35 Å, and opposed in all of the Ag–Ag pairs at 3.82 Å and in all at 3.87 Å. The spins form alternating (010) layers, 2.7 Å apart.", "This is the lowest state found from 13 collinear starts. The list's distances and energies, per Ag, are from rougher runs with fewer k-points, on the structure relaxed from parallel spins. With the two compared states relaxed and with the full k-points, this state lies 22 meV per Ag below the state without moments. The list leaves out further states, from −0.9 up.", "Without a U, the gap in r²SCAN of a compound with moments on an open d shell can be several times too narrow."]}}